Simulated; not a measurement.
{"material": "P6₃/mmc Tc(0001) on Pnma YFeO₃(110)", "family": "metals on semiconductors and insulators", "design": {"substrate": "YFeO3", "film": "Tc", "fit": 1}, "method": "One abrupt interface between two stoichiometric slabs in vacuum, at 0 K, with the film strained to the substrate. Indices are on the axes of each space group's standard setting. Each crystal was relaxed beforehand in r²SCAN+rVV10 in VASP. The learned potential PET-MAD ranked its faces and endings, and with D3 chose the arrangement, and but for magnetic metals and some other magnets set the film's thinning and inner displacements and each slab's far face, which DFT holds as they are. r²SCAN+rVV10 in our DFT code (PAW, 480 eV, dipole correction) relaxed up to 6 Å on each side of the interface, and the same atoms of each slab alone, for up to three pairs of endings. The values are those of the pair with the highest work of separation less the cost of its two cuts, which is the potential's less what the bare slabs gain in DFT. Band edges are those of the unstrained bulk crystals in HSE06, plus any spin–orbit shift from r²SCAN in VASP, lined up by the atoms' potentials in each slab's middle, and followed to the interface along any field there.", "check_against_measurements": {"summary": "The barriers were compared with published measurements on 249 pairs, whatever face was measured and with a pair's two barriers related by its measured gap, and were 0.45 eV off for electrons and 0.53 for holes (root mean square), with the largest misses on wide gaps. Their differences between two substrates under one metal beat predicting none, though for electrons only narrowly without the gaps of over 5 eV, but those between two metals on one substrate didn't: they were 0.44 eV off against 0.38, though 70% of those measured at 0.2 eV or more had the right sign. The works were compared with those of 62 pairs, mostly from liquid drops on ceramics or glass and then raised by 28% (the median by which the solid metals' calculated surface energies exceed their liquids' measured surface tensions), and were 0.76 J/m² too high on average, most of all on nitrides, SiC and diamond, and their differences were worse than predicting none (1.04 against 0.54 J/m²). The dipole is unchecked. Where two metals' barriers were calculated to differ by 0.65 eV or more, the measured difference was typically a third of that, so a ranking of metals is the calculation's, and may not hold in real contacts. The 25 electron barriers that were calculated at 0.6 eV or less, with 1.5 eV or more for holes, were 0.5 eV too low on average. About a fifth of the library was added after this comparison: most of its magnets, ordered alloys and semimetals, every crystal of over 24 atoms, and those with Pr, Nd or a noble gas. Eleven electron barriers with those metals, seven of them Cr's, were then 0.77 eV off, or 0.43 without Cr on BN, which was 2.2 eV too low. Three more were stopped unfinished.", "properties": {"electron barrier": {"bar": "missed, with an error in a change of substrate of 0.63 eV, against a bar of 0.40 and 1.31 for predicting no change", "least_change_taken_as_resolved": "0.65 eV"}, "hole barrier": {"bar": "missed, with an error in a change of substrate of 0.80 eV, against a bar of 0.40 and 1.71 for predicting no change", "least_change_taken_as_resolved": "0.8 eV"}}, "failed": {"a barrier's change between two metals on one substrate": "an error of 0.44 eV, against a bar of 0.40 and 0.38 for predicting no change", "work of separation": "an error in a change of 1.04 J/m², against a bar of 0.45 and 0.54 for predicting no change"}}, "known_limit": "Against measurements of liquid metals on crystals with a gap, this method's works of separation did worse than predicting no change. They are those of ideal, clean faces, and can be many times the measured ones, above all on diamond, SiC and nitrides.", "warnings": ["HSE06 can miss a magnet's gap by over 1 eV. It makes those of iron(III)'s and chromium(III)'s oxides too wide, and those of manganese(II)'s compounds too narrow.", "Nothing tests how far the two crystals would react in time, or whether this interface could be grown. Other faces, endings or oxygen contents can give very different values."], "caution": "Some of these results are doubtful; see the notes after them.", "substrate": {"formula": "YFeO3", "space_group": "Pnma", "lattice_lengths_A": [5.588, 7.568, 5.253], "face": "(110)", "cells_in_the_ending": 1, "outer_planes_before_relaxing": "O₂, YO at 0.6 Å, Fe₂ at 1.3 Å, YO at 2.0 Å (the cut goes through a plane of YO₃, and leaves it partly filled, with O₂)", "on_the_relaxed_bare_face": "each element's outermost atom lies at a depth of 0.0 Å for O, 0.5 Å for Y and 1.2 Å for Fe", "space_group_note": "The group is that without the spins. The cell was relaxed in a magnetic order of lower symmetry.", "hse06_gap_eV": 3.63, "r2scan_rvv10_gap_without_spin_orbit_coupling_eV": 1.64, "spin_orbit_coupling_included": false, "bare_ionisation_energy_eV": 7.04, "bare_electron_affinity_eV": 3.41}, "film": {"formula": "Tc", "space_group": "P6_3/mmc", "lattice_lengths_A": [2.733, 2.733, 4.377], "face": "(0001)", "cells_in_the_ending": 1, "outer_planes_before_relaxing": "Tc, Tc at 2.2 Å", "note": "The lattice lengths are the unstrained crystal's, and the bare levels the strained film's.", "bare_work_function_eV": 4.9}, "fit": "8 cells of Tc(0001) on 1 of YFeO₃(110), with [11-20] along [001], in 49.4 Å² and 148 atoms; the film is strained by −0.6% and −3.9% in the plane and +1.7% along its normal", "values": {"electron_barrier_eV": 1.02, "hole_barrier_eV": 2.61, "work_of_separation_J_per_m2": 1.64, "shortest_distance_across_A": 2.05, "interface_dipole_eV": 0.46}, "standard_errors": {"electron_barrier_eV": 0.11, "hole_barrier_eV": 0.11, "interface_dipole_eV": 0.54}, "definitions": {"electron_barrier_eV": "The substrate's conduction edge less the Fermi level.", "hole_barrier_eV": "The Fermi level less the substrate's valence edge.", "work_of_separation_J_per_m2": "The energy to part the interface into two relaxed slabs, with the film still strained.", "shortest_distance_across_A": "The shortest distance between an atom of the substrate and one of the film.", "interface_dipole_eV": "How far joining raises the film's levels against the substrate's, from where a common vacuum level puts them.", "standard_errors": "Rough allowances for tied endings, a field in a slab, charge in r²SCAN's bands or a semimetal's gap on the k-mesh. They aren't statistical, and leave out the method's own error."}, "search": ["the learned potential PET-MAD, with D3's dispersion, relaxed 32 placings of 2 pairs of endings, and has a work of separation of 1.88 J/m² for this one", "YFeO₃ ends, before relaxing and in one cell of its face, in O₂, YO at 0.6 Å, Fe₂ at 1.3 Å, YO at 2.0 Å (the cut goes through a plane of YO₃, and leaves it partly filled, with O₂)", "Tc ends, before relaxing and in one cell of its face, in Tc, Tc at 2.2 Å", "the potential has no spin, and was given Ga in place of Fe"], "other_endings": ["in the same DFT with YFeO₃ ending in Y, O₂ at 0.4 Å, O at 0.8 Å, Fe₂ at 1.4 Å (the cut goes through a plane of O₄, and leaves it partly filled, with O₂), which ranks 0.03 J/m² behind: electron barrier 1.25 eV, hole barrier 2.38 eV, dipole +1.54 eV and work of separation 1.65 J/m², with a bare ionisation energy of 5.74 eV for YFeO₃ and Tc–O nearest across (its joined cell's furthest atom, of Y, moved 1.17 Å)", "another pair of endings ties with the first, in this ranking or in the potential's alone, so its values could have come first"], "bonding": "shortest distance across 2.05 Å (Tc–O, the film's atom first); contacts within 1.17 times their covalent radii and 0.7 Å of both atoms' shortest: Tc–O 12.1 per nm² at 2.05–2.48 Å, Tc–Fe 2.0 per nm² at 2.64 Å, Tc–Y 4.0 per nm² at 2.86–3.91 Å", "magnetism": ["bulk YFeO₃ is antiferromagnetic, with 4.0 µB on Fe, which came lowest from 4 collinear starts in VASP's r²SCAN before it was relaxed, by 82 meV for each magnetic atom; longer and non-collinear orders weren't tried, and the real crystal's may differ", "in our DFT code's spheres, which differ from VASP's, its magnetic atoms nearest the interface have 3.2 to 3.4 µB on Fe, against 3.4 to 3.5 µB on Fe at the bare face; inside the slab they have 3.8 µB on Fe", "YFeO₃'s cells are counted as magnetic ones, and its slab's moments needn't cancel", "YFeO₃'s edges leave out spin–orbit coupling", "with spins started as in the bulk, the joined cell has −1.5 µB, and its parts 0.0"], "moments_of_the_structures_atoms_bohr_magnetons": [-0.25, -0.17, -0.01, -0.23, -3.42, -3.53, -0.1, -0.0, -0.08, -0.03, 0.04, 0.02, 0.0, -0.07, 3.73, 3.71, 0.01, -0.0, 0.01, -0.01, 0.01, -0.01, 0.0, -0.02, -3.76, -3.78, -0.01, -0.0, 0.01, 0.02, -0.01, -0.0, -0.0, 0.02, 3.79, 3.79, 0.01, 0.0, -0.0, -0.01, 0.01, 0.0, 0.0, -0.01, -3.79, -3.79, -0.01, 0.0, 0.0, 0.01, -0.01, -0.0, -0.0, 0.01, 3.79, 3.79, 0.01, 0.0, -0.0, -0.01, 0.01, 0.0, 0.0, -0.01, -3.79, -3.79, -0.01, -0.0, -0.0, 0.02, -0.01, 0.0, 0.0, 0.02, 3.78, 3.79, 0.03, -0.0, -0.02, -0.03, -0.01, -0.0, 0.0, -0.02, -3.72, -3.69, 0.02, -0.0, -0.04, -0.04, -0.05, 0.05, -0.01, 0.08, 3.35, 3.16, 0.02, -0.0, 0.04, 0.05, -0.0, -0.0, -0.0, 0.0, 0.02, 0.01, -0.01, 0.0, 0.01, -0.0, -0.03, -0.0, 0.0, -0.01, 0.0, -0.01, -0.0, 0.06, 0.0, -0.0, -0.01, -0.01, 0.0, 0.05, 0.0, -0.0, -0.0, -0.0, -0.01, 0.04, 0.0, 0.0, -0.0, 0.01, 0.0, -0.03, -0.0, -0.0, 0.0, 0.0, 0.02, 0.01, 0.0, 0.0, 0.0, 0.0, 0.01, -0.01], "structure": {"cell_A": [[5.253, 0.0, 0.0], [0.0, 9.408, 0.0], [0.0, 0.0, 50.4]], "symbols": "O O Y O Fe Fe O Y O O O O Y O Fe Fe O Y O O O O Y O Fe Fe O Y O O O O Y O Fe Fe O Y O O O O Y O Fe Fe O Y O O O O Y O Fe Fe O Y O O O O Y O Fe Fe O Y O O O O Y O Fe Fe O Y O O O O Y O Fe Fe O Y O O O O Y O Fe Fe O Y O O Tc Tc Tc Tc Tc Tc Tc Tc Tc Tc Tc Tc Tc Tc Tc Tc Tc Tc Tc Tc Tc Tc Tc Tc Tc Tc Tc Tc Tc Tc Tc Tc Tc Tc Tc Tc Tc Tc Tc Tc Tc Tc Tc Tc Tc Tc Tc Tc", "substrate_atoms": 100, "positions_from_the_learned_potential_A": [[0.54, 9.02, 7.54], [3.39, 1.25, 7.95], [2.55, 8.66, 8.02], [3.7, 6.58, 8.1], [2.51, 5.6, 9.03], [5.03, 0.72, 8.75], [1.21, 4.36, 9.22], [2.59, 2.5, 9.58], [1.83, 7.23, 9.77], [4.13, 8.87, 9.96], [1.54, 0.53, 9.96], [4.78, 2.26, 9.99], [4.96, 6.83, 10.05], [3.69, 4.8, 10.33], [0.09, 3.87, 10.94], [2.53, 8.58, 11.04], [1.64, 2.9, 11.64], [0.08, 0.93, 11.8], [0.58, 5.53, 11.85], [3.62, 7.2, 12.07], [1.0, 8.29, 12.2], [3.18, 0.58, 12.28], [2.74, 5.14, 12.42], [4.25, 3.19, 12.57], [2.63, 2.21, 13.21], [0.0, 6.91, 13.21], [1.01, 1.22, 13.83], [2.53, 8.67, 14.02], [2.05, 3.86, 14.16], [4.24, 5.56, 14.32], [1.62, 6.61, 14.34], [4.67, 8.31, 14.51], [5.15, 3.5, 14.65], [3.64, 1.55, 14.83], [0.0, 0.55, 15.46], [2.63, 5.26, 15.46], [1.62, 8.96, 16.08], [0.1, 7.01, 16.26], [0.58, 2.2, 16.41], [3.64, 3.9, 16.57], [1.01, 4.95, 16.59], [3.21, 6.65, 16.76], [2.73, 1.84, 16.9], [4.24, 9.29, 17.08], [2.63, 8.3, 17.7], [0.0, 3.6, 17.7], [1.01, 7.3, 18.33], [2.53, 5.35, 18.51], [2.05, 0.54, 18.65], [4.24, 2.24, 18.82], [1.62, 3.29, 18.84], [4.67, 4.99, 19.0], [5.15, 0.18, 19.14], [3.64, 7.63, 19.33], [0.0, 6.64, 19.95], [2.63, 1.94, 19.95], [1.62, 5.64, 20.58], [0.1, 3.69, 20.76], [0.58, 8.29, 20.9], [3.64, 0.58, 21.07], [1.01, 1.63, 21.09], [3.21, 3.33, 21.25], [2.73, 7.93, 21.39], [4.24, 5.97, 21.58], [2.63, 4.98, 22.2], [0.0, 0.28, 22.2], [1.01, 3.99, 22.82], [2.53, 2.03, 23.01], [2.05, 6.63, 23.15], [4.24, 8.33, 23.31], [1.62, 9.38, 23.33], [4.67, 1.67, 23.5], [5.15, 6.27, 23.64], [3.64, 4.31, 23.82], [0.0, 3.32, 24.41], [2.63, 8.05, 24.44], [1.61, 2.34, 25.08], [0.1, 0.41, 25.28], [0.55, 4.97, 25.38], [3.63, 6.69, 25.52], [1.01, 7.76, 25.61], [3.18, 0.01, 25.78], [2.71, 4.62, 25.79], [4.26, 2.64, 26.03], [2.66, 1.66, 26.69], [5.2, 6.41, 26.59], [1.03, 0.73, 27.43], [2.41, 8.21, 27.6], [2.07, 3.3, 27.56], [4.18, 5.0, 27.71], [1.57, 6.09, 27.7], [4.62, 7.84, 28.01], [5.18, 2.91, 28.08], [3.69, 1.14, 28.32], [5.01, 0.1, 29.11], [2.44, 4.73, 28.72], [1.82, 7.78, 29.85], [0.01, 6.31, 29.5], [0.86, 4.25, 29.69], [3.31, 5.46, 30.16], [3.57, 7.4, 42.86], [4.88, 6.59, 40.7], [3.57, 7.4, 38.47], [4.89, 6.6, 36.27], [3.54, 7.39, 34.07], [5.08, 6.66, 32.23], [2.26, 0.35, 42.86], [3.57, 8.94, 40.7], [2.25, 0.35, 38.47], [3.57, 8.96, 36.22], [2.25, 0.35, 33.97], [3.66, 8.91, 31.93], [0.94, 7.4, 42.86], [2.26, 6.59, 40.7], [0.94, 7.4, 38.47], [2.26, 6.58, 36.31], [1.01, 7.48, 34.16], [2.44, 6.7, 31.58], [4.88, 0.35, 42.86], [0.94, 8.94, 40.7], [4.88, 0.35, 38.47], [0.94, 8.97, 36.33], [4.93, 0.35, 33.98], [0.94, 9.0, 31.29], [3.57, 2.7, 42.86], [4.88, 1.88, 40.7], [3.57, 2.7, 38.47], [4.89, 1.9, 36.26], [3.58, 2.7, 34.04], [4.89, 1.89, 31.86], [2.26, 5.05, 42.86], [3.57, 4.23, 40.7], [2.25, 5.05, 38.47], [3.55, 4.24, 36.28], [2.25, 5.09, 33.92], [3.61, 4.34, 31.91], [0.94, 2.7, 42.86], [2.26, 1.88, 40.7], [0.94, 2.7, 38.47], [2.26, 1.88, 36.26], [0.96, 2.72, 33.95], [2.3, 1.85, 31.85], [4.88, 5.05, 42.86], [0.94, 4.23, 40.7], [4.88, 5.05, 38.47], [0.95, 4.23, 36.29], [4.89, 4.97, 34.1], [0.94, 4.22, 31.81]], "relaxed_positions_A": [[0.54, 9.02, 7.54], [3.39, 1.25, 7.95], [2.55, 8.66, 8.02], [3.7, 6.58, 8.1], [2.51, 5.6, 9.03], [5.03, 0.72, 8.75], [1.21, 4.36, 9.22], [2.59, 2.5, 9.58], [1.83, 7.23, 9.77], [4.13, 8.87, 9.96], [1.54, 0.53, 9.96], [4.78, 2.26, 9.99], [4.96, 6.83, 10.05], [3.69, 4.8, 10.33], [0.09, 3.87, 10.94], [2.53, 8.58, 11.04], [1.64, 2.9, 11.64], [0.08, 0.93, 11.8], [0.58, 5.53, 11.85], [3.62, 7.2, 12.07], [1.0, 8.29, 12.2], [3.18, 0.58, 12.28], [2.74, 5.14, 12.42], [4.25, 3.19, 12.57], [2.63, 2.21, 13.21], [0.0, 6.91, 13.21], [1.01, 1.22, 13.83], [2.53, 8.67, 14.02], [2.05, 3.86, 14.16], [4.24, 5.56, 14.32], [1.62, 6.61, 14.34], [4.67, 8.31, 14.51], [5.15, 3.5, 14.65], [3.64, 1.55, 14.83], [0.0, 0.55, 15.46], [2.63, 5.26, 15.46], [1.62, 8.96, 16.08], [0.1, 7.01, 16.26], [0.58, 2.2, 16.41], [3.64, 3.9, 16.57], [1.01, 4.95, 16.59], [3.21, 6.65, 16.76], [2.73, 1.84, 16.9], [4.24, 9.29, 17.08], [2.63, 8.3, 17.7], [0.0, 3.6, 17.7], [1.01, 7.3, 18.33], [2.53, 5.35, 18.51], [2.05, 0.54, 18.65], [4.24, 2.24, 18.82], [1.62, 3.29, 18.84], [4.67, 4.99, 19.0], [5.15, 0.18, 19.14], [3.64, 7.63, 19.33], [0.0, 6.64, 19.95], [2.63, 1.94, 19.95], [1.62, 5.64, 20.58], [0.1, 3.69, 20.76], [0.58, 8.29, 20.9], [3.64, 0.58, 21.07], [1.01, 1.63, 21.09], [3.21, 3.33, 21.25], [2.73, 7.93, 21.39], [4.24, 5.97, 21.58], [2.63, 4.98, 22.2], [0.0, 0.28, 22.2], [1.01, 3.99, 22.82], [2.53, 2.03, 23.01], [2.05, 6.63, 23.15], [4.24, 8.33, 23.31], [1.62, 9.38, 23.33], [4.67, 1.67, 23.5], [5.15, 6.27, 23.64], [3.64, 4.31, 23.82], [0.01, 3.32, 24.43], [2.64, 8.03, 24.46], [1.62, 2.29, 25.1], [0.12, 0.42, 25.29], [0.61, 4.97, 25.36], [3.65, 6.66, 25.52], [1.01, 7.77, 25.6], [3.23, -0.02, 25.82], [2.74, 4.6, 25.93], [4.28, 2.62, 26.07], [2.69, 1.63, 26.78], [5.25, 6.37, 26.58], [1.05, 0.64, 27.51], [2.47, 8.13, 27.58], [2.07, 3.26, 27.64], [4.3, 4.94, 27.74], [1.68, 6.06, 27.7], [4.59, 7.76, 28.04], [5.18, 2.9, 28.13], [3.75, 1.09, 28.39], [5.11, -0.02, 28.97], [2.6, 4.53, 29.0], [1.55, 8.04, 29.84], [0.15, 6.19, 29.38], [0.8, 4.11, 29.82], [3.32, 5.78, 30.28], [3.38, 7.56, 42.83], [4.69, 6.74, 40.67], [3.37, 7.56, 38.44], [4.69, 6.76, 36.24], [3.34, 7.56, 34.04], [4.7, 6.72, 32.1], [2.06, 0.5, 42.83], [3.38, 9.09, 40.67], [2.06, 0.5, 38.44], [3.37, 9.1, 36.22], [2.04, 0.5, 33.94], [3.44, 9.1, 31.93], [0.75, 7.56, 42.83], [2.06, 6.74, 40.67], [0.75, 7.56, 38.44], [2.06, 6.74, 36.32], [0.77, 7.59, 33.97], [2.16, 6.87, 31.61], [4.69, 0.5, 42.83], [0.75, 9.09, 40.67], [4.69, 0.5, 38.44], [0.74, 9.09, 36.35], [4.71, 0.49, 33.95], [0.74, 9.11, 31.45], [3.38, 2.85, 42.83], [4.69, 2.04, 40.67], [3.37, 2.85, 38.44], [4.69, 2.03, 36.28], [3.36, 2.84, 34.06], [4.67, 2.03, 31.91], [2.06, 5.21, 42.83], [3.38, 4.39, 40.67], [2.06, 5.21, 38.44], [3.37, 4.38, 36.29], [2.04, 5.22, 33.94], [3.37, 4.45, 31.95], [0.75, 2.85, 42.83], [2.06, 2.04, 40.67], [0.75, 2.85, 38.44], [2.05, 2.02, 36.29], [0.75, 2.87, 33.96], [2.08, 2.02, 31.9], [4.69, 5.21, 42.83], [0.75, 4.39, 40.67], [4.69, 5.21, 38.44], [0.76, 4.38, 36.3], [4.7, 5.17, 34.07], [0.75, 4.33, 31.85]], "largest_force_eV_per_A": 0.157}, "notes_on_the_results": {"warnings": ["YFeO₃'s bare levels, and so the dipole, are those of its partly filled plane, and may be far from a real surface's. So may the line-up, where the crystals hardly bond.", "Relaxation hadn't settled in the joined cell (0.16 eV/Å)."]}, "run_times": ["structure search with the learned potential PET-MAD and D3 (148 atoms): 330 s on 16 vCPUs (AMD EPYC).", "r²SCAN+rVV10 potentials and edges of a bulk crystal in our DFT code (20 atoms): 20 s on 16 vCPUs (Intel Xeon).", "HSE06 band edges of a bulk crystal in our DFT code (20 atoms): 21 s on 16 vCPUs (AMD EPYC).", "r²SCAN+rVV10 relaxation of a slab in our DFT code, 8 runs (48 to 148 atoms): 41 to 3,973 s each on 16 vCPUs (AMD EPYC, Intel Xeon).", "r²SCAN+rVV10 single point of a slab in our DFT code, 2 runs (148 atoms): 578 to 736 s each on 60 vCPUs (Intel Xeon).", "r²SCAN+rVV10 single point of a slab in our DFT code, 3 runs (48 to 100 atoms): 28 to 319 s each on 16 vCPUs (AMD EPYC, Intel Xeon)."]}